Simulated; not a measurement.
{"formula": "LiRa2ReO6", "space_group": "Fm-3m", "property": "Bader charges", "method": {"name": "r²SCAN, with Bader's analysis of the density", "program": "our DFT code", "known_error": "In our tests on over 100 crystals, our DFT code's and VASP's mean charges of an element differed by 0.01 e in the median, and by about 0.3 e at most, in perchlorates, where our DFT code's match a calculation with all the electrons."}, "notes": ["A Bader charge is not an oxidation state: in a salt it's usually smaller, and in an alloy it also counts how the atoms share the space.", "Our own script averages the atoms' charges, and gives any maximum of the density on a bond between two like atoms of a non-metal or metalloid to those atoms.", "The values leave out spin–orbit coupling.", "The remaining notes are on the crystal's structure and ground state.", "Nearly all the compounds of Ra from which the hull is built are copies of like elements' compounds, so a missing competing phase is likelier than usual.", "The gap in r²SCAN is typically 20 to 30% too narrow, by our tests."], "structure": {"cell": {"a": 8.289}, "sites": [["Li", "4a", 0, 0, 0], ["Ra", "8c", 0.25, 0.25, 0.25], ["Re", "4b", 0.5, 0.5, 0.5], ["O", "24e", 0.2725, 0, 0]], "relaxed_in": "r²SCAN", "starting_structure": "a guess, made by putting other elements into another crystal's structure, with its cell estimated from like compounds, by learned potentials and a fit to DFT's volumes"}, "values": {"mean_charges_e": {"Li": 0.92, "Ra": 1.67, "Re": 3.05, "O": -1.22}, "mean_basin_volumes_Å3": {"Li": 3.5, "Ra": 24.4, "Re": 8.4, "O": 13.6}}, "ground_state": {"method": "r²SCAN", "program": "our DFT code", "energy_above_hull_meV_per_atom": 0, "magnetic_order": "none"}, "run_times": {"this_property": ["Our DFT code, r²SCAN single point with Bader charges (10 atoms, 7×7×7 k-mesh): 16 s on 4 vCPUs (Intel Xeon)."]}}